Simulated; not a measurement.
{"formula": "La5O4(SeO3)2Br3", "space_group": "C2/m", "property": "orbital make-up of the electronic states", "method": {"name": "r²SCAN, with Löwdin's projections of the states", "program": "our DFT code", "known_error": "In our tests on 61 crystals, our DFT code and VASP agreed within 0.05 eV on a centre and 1 point on a share nine times in ten, but another choice of orbitals often changes a share by 10 to 60% of itself, and typically moves a centre by 0.1 eV, or by 0.3 for an early metal's d and 0.7 for a metal's p."}, "notes": ["Our DFT code projects the states on free atoms' orbitals, made orthogonal by Löwdin's method, and our own script averages over energy, so counts and shares are approximate.", "A shell's centre is the mean energy of the middle 80% of its filled states, over all its element's atoms, and its marks are the means around their 10% and 90% points. Its count includes its share of the bonds, so a formally empty shell has one too.", "What a shell has below the lowest energy that is counted, as in the 2s bands of N, O and F, is left out, so its count can be short.", "Energies are from the valence-band top, and states are counted down to −12 eV. A shell may have gaps between its marks, so its centre is a mean and needn't be a level. Weight in a distant band can pull a mark far out, and the centre too.", "The shares of the highest filled and the lowest empty state are means over any states that are degenerate with them. Those within 0.3 eV can differ, since a flatter band nearby can outweigh that state.", "The rest of the states lies in shells that aren't named, such as most elements' outer s, or in no orbital, as between the atoms. Most metals' empty p shells aren't projected on, so their neighbours' counts and shares take in part of that weight.", "The d shell of La is wide enough to take in part of the neighbours' states, so its weight in the filled states can be too high.", "The f shell of La is empty in the free atom, so its count is mixed in from other states, and its weight in the filled states depends much on the projection.", "r²SCAN puts the empty f levels of La too low, so their share of the lowest empty states can be too high.", "These states are calculated without spin–orbit coupling, which would split Br 4p and Se 4p.", "The remaining notes are on the crystal's structure and ground state.", "The gap in r²SCAN is typically 20 to 30% too narrow, by our tests."], "values": {"filled_shells": {"La 5d": {"electrons_per_atom": 1.1, "centre_eV": -2.08, "lower_mark_eV": -4.5, "upper_mark_eV": -0.9}, "La 4f": {"electrons_per_atom": 0.2, "centre_eV": -1.21, "lower_mark_eV": -3.1, "upper_mark_eV": -0.3}, "Se 4p": {"electrons_per_atom": 2.1, "centre_eV": -5.2, "lower_mark_eV": -6.2, "upper_mark_eV": -1.7}, "Br 4p": {"electrons_per_atom": 5.5, "centre_eV": -0.84, "lower_mark_eV": -2.0, "upper_mark_eV": -0.1}, "O 2p": {"electrons_per_atom": 4.8, "centre_eV": -2.19, "lower_mark_eV": -5.4, "upper_mark_eV": -0.6}}, "shares_within_0.3_eV_of_the_valence_band_top_percent": {"Br 4p": 68, "O 2p": 27, "La 5d": 2, "La 4f": 1, "the rest": 2}, "shares_within_0.3_eV_of_the_conduction_band_bottom_percent": {"La 5d": 34, "Se 4p": 23, "La 4f": 20, "O 2p": 10, "the rest": 12}, "shares_of_the_highest_filled_state_percent": {"Br 4p": 86, "O 2p": 11, "La 4f": 1, "the rest": 2}, "shares_of_the_lowest_empty_state_percent": {"La 5d": 50, "Se 4p": 17, "La 4f": 15, "O 2p": 9, "the rest": 9}}, "structure": {"cell": {"a": 13.061, "b": 5.689, "c": 10.316, "beta": 94.03}, "sites": [["La", "2a", 0, 0, 0], ["La", "4i", 0.2954, 0, 0.1065], ["La", "4i", 0.3832, 0, 0.7596], ["Se", "4i", 0.0757, 0, 0.6967], ["Br", "2d", 0, 0.5, 0.5], ["Br", "4i", 0.1858, 0, 0.3725], ["O", "4i", 0.2006, 0, 0.7485], ["O", "8j", 0.039, 0.2307, 0.7936], ["O", "8j", 0.1486, 0.2543, 0.0603]], "relaxed_in": "r²SCAN", "starting_structure": "a guess, made by putting other elements into another crystal's structure, and relaxing or resizing it with learned potentials"}, "ground_state": {"method": "r²SCAN", "program": "our DFT code", "energy_above_hull_meV_per_atom": 0, "magnetic_order": "none"}, "run_times": {"this_property": ["Our DFT code, r²SCAN single point with density of states (20 atoms, 75 k-points, 726-point k-mesh for the density of states): 35 s on 16 vCPUs (AMD EPYC)."]}}